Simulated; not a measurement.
{"material": "amorphous Si₈₇Al₁₃ oxynitride with 33% N", "family": "silicate, aluminate and oxynitride glasses", "design": {"Al": 13, "Mg": 0, "Sr": 0, "La": 0, "Y": 0, "Sc": 0, "Ta": 0, "Ti": 0, "nitrogen": 33}, "nominal_atomic_percent": {"Si": 32.7, "Al": 4.88, "O": 41.82, "N": 20.6}, "method": "One small cell of this glass, which a learned potential quenched from the melt. r²SCAN in the DFT code relaxed the atoms without spin, in a cell whose volume the potential had set, and HSE06 was run on the result. A gap lies between a cell's highest filled and lowest empty levels at Γ, so tail and defect states count. The formation energy is from the elements' crystals and O₂ and N₂ molecules, with no correction. The quench is many orders of magnitude faster than any real melt's, and the glass has no hydrogen or pores, so a deposited film may be denser or lighter. This composition may crystallise, unmix or lose nitrogen when it is really melted.", "check_against_measurements": "None of these values has been checked against measurements.", "atoms_in_the_cell": {"Al": 4, "N": 16, "O": 32, "Si": 25}, "shows_crystalline_order": false, "formation_energy_ev_per_atom": -2.23, "r2scan_gap_ev": 3.879, "hse06_gap_ev": 4.832, "relaxation": {"converged": true, "steps": 5, "energy_change_ev": -0.115, "largest_force_left_ev_per_angstrom": 0.047}, "structure_from_the_learned_potential": {"cubic_cell_side_angstrom": 9.938, "positions_angstrom": {"Al": [[2.111, 9.428, 3.734], [7.982, 2.593, 9.764], [8.973, 3.578, 5.686], [2.095, 2.233, 4.991]], "N": [[9.563, 4.245, 2.502], [2.732, 1.171, 3.559], [9.606, 1.262, 3.312], [3.387, 5.986, 2.776], [5.701, 4.743, 8.362], [2.964, 1.346, 6.405], [0.053, 6.492, 0.562], [8.024, 0.743, 5.858], [9.081, 8.656, 2.121], [6.135, 2.499, 9.912], [4.692, 6.9, 6.824], [5.681, 1.968, 7.333], [7.947, 1.673, 1.563], [8.017, 3.391, 7.266], [0.924, 9.664, 5.244], [9.829, 5.124, 5.378]], "O": [[5.366, 0.009, 5.592], [2.344, 3.901, 4.465], [6.825, 7.357, 1.619], [8.029, 6.047, 8.48], [1.724, 8.643, 2.198], [5.316, 1.192, 2.403], [3.331, 8.169, 4.528], [2.682, 8.665, 7.089], [2.24, 6.309, 5.895], [0.075, 0.548, 0.453], [8.004, 3.208, 4.253], [0.319, 2.29, 5.586], [6.158, 9.671, 0.505], [8.987, 3.942, 9.891], [4.539, 8.293, 2.127], [1.49, 4.308, 7.536], [9.021, 8.531, 8.89], [8.263, 1.164, 8.566], [4.827, 2.359, 4.73], [5.184, 7.347, 9.518], [3.227, 5.752, 8.863], [7.146, 9.073, 3.747], [0.808, 0.415, 7.885], [1.573, 4.2, 0.332], [5.517, 6.884, 4.273], [6.931, 5.51, 6.111], [3.566, 3.149, 8.847], [0.432, 6.66, 7.686], [8.183, 6.499, 3.646], [3.955, 3.345, 2.457], [0.712, 6.558, 3.14], [7.062, 8.085, 6.11]], "Si": [[9.604, 0.852, 5.0], [1.859, 0.071, 6.68], [6.068, 6.829, 5.804], [4.209, 7.255, 3.346], [0.104, 4.737, 0.874], [8.738, 2.74, 2.908], [5.189, 3.09, 8.639], [9.538, 5.552, 3.753], [0.981, 5.583, 6.592], [2.433, 4.327, 8.889], [9.342, 6.916, 8.913], [9.207, 0.4, 1.882], [0.514, 7.609, 1.899], [7.41, 1.792, 7.152], [6.896, 9.481, 5.304], [3.158, 4.492, 3.234], [3.249, 7.517, 6.131], [9.556, 0.1, 8.893], [4.732, 6.199, 8.441], [6.245, 1.257, 1.11], [7.769, 7.848, 2.842], [5.618, 8.173, 0.906], [4.635, 1.408, 6.07], [4.181, 1.918, 3.263], [7.242, 4.91, 7.605]]}}, "structure_relaxed_by_dft": {"cubic_cell_side_angstrom": 9.938, "positions_angstrom": {"Al": [[2.102, 9.442, 3.697], [7.963, 2.591, 9.81], [8.955, 3.588, 5.667], [2.102, 2.227, 4.967]], "N": [[9.559, 4.234, 2.491], [2.737, 1.173, 3.548], [9.581, 1.244, 3.307], [3.468, 5.967, 2.792], [5.693, 4.744, 8.359], [2.959, 1.344, 6.401], [0.045, 6.479, 0.55], [8.024, 0.763, 5.858], [9.062, 8.633, 2.121], [6.114, 2.505, 0.007], [4.705, 6.91, 6.825], [5.68, 1.969, 7.348], [7.931, 1.665, 1.574], [8.008, 3.407, 7.246], [0.941, 9.686, 5.235], [9.826, 5.131, 5.368]], "O": [[5.376, 0.004, 5.613], [2.378, 3.885, 4.444], [6.8, 7.352, 1.634], [8.018, 6.049, 8.468], [1.704, 8.646, 2.161], [5.34, 1.152, 2.446], [3.34, 8.177, 4.526], [2.691, 8.673, 7.094], [2.24, 6.323, 5.905], [0.057, 0.551, 0.457], [7.97, 3.206, 4.248], [0.309, 2.302, 5.558], [6.15, 9.665, 0.499], [8.996, 3.92, 9.874], [4.534, 8.324, 2.13], [1.492, 4.316, 7.523], [9.007, 8.519, 8.904], [8.257, 1.178, 8.576], [4.813, 2.357, 4.749], [5.172, 7.339, 9.529], [3.223, 5.752, 8.849], [7.163, 9.086, 3.763], [0.784, 0.394, 7.879], [1.578, 4.213, 0.319], [5.549, 6.951, 4.274], [6.927, 5.516, 6.106], [3.561, 3.146, 8.834], [0.43, 6.66, 7.691], [8.182, 6.49, 3.636], [4.024, 3.335, 2.466], [0.707, 6.552, 3.125], [7.097, 8.087, 6.121]], "Si": [[9.615, 0.854, 4.996], [1.863, 0.07, 6.688], [6.083, 6.848, 5.804], [4.228, 7.277, 3.344], [0.103, 4.724, 0.86], [8.714, 2.731, 2.91], [5.181, 3.09, 8.651], [9.536, 5.552, 3.739], [0.982, 5.592, 6.587], [2.433, 4.327, 8.874], [9.333, 6.909, 8.906], [9.188, 0.374, 1.89], [0.508, 7.593, 1.886], [7.408, 1.806, 7.155], [6.901, 9.481, 5.322], [3.261, 4.481, 3.273], [3.261, 7.526, 6.128], [9.542, 0.095, 8.904], [4.722, 6.201, 8.44], [6.227, 1.245, 1.129], [7.744, 7.839, 2.854], [5.608, 8.17, 0.909], [4.631, 1.405, 6.082], [4.19, 1.907, 3.272], [7.225, 4.912, 7.594]]}}, "run_times": ["a learned potential's quench at 7 K/ps in LAMMPS, 4 melts to a run, 4 runs (399 to 402 atoms): 4,190 to 4,962 s each on 4 vCPUs (AMD EPYC).", "a learned potential's quench of 6 small cells in LAMMPS (80 atoms): 216 s on 4 vCPUs (AMD EPYC).", "r²SCAN relaxation, 6 runs (77 to 80 atoms): 19 to 56 s each on 16 vCPUs (Intel Xeon).", "r²SCAN single point, 6 runs (77 to 80 atoms): 6 to 20 s each on 16 vCPUs (Intel Xeon).", "HSE06 single point, 6 runs (77 to 80 atoms): 17 to 38 s each on 16 vCPUs (Intel Xeon)."]}